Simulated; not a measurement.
{"material": "P6₃mc InN(11-20) on F-43m VFeSb(110)", "family": "junctions of semiconductors and insulators", "design": {"substrate": "VFeSb", "film": "InN", "fit": 1}, "method": "One abrupt interface between two stoichiometric slabs in vacuum, at 0 K, with the film strained to the substrate. Indices are on the axes of each space group's standard setting. Each crystal was relaxed beforehand in r²SCAN+rVV10 in VASP. The learned potential PET-MAD ranked its faces and endings, and with D3 chose the arrangement, and but for magnetic metals and some other magnets set the film's thinning and inner displacements and each slab's far face, which DFT holds as they are. r²SCAN+rVV10 in our DFT code (PAW, 480 eV, dipole correction) relaxed up to 6 Å on each side of the interface, and the same atoms of each slab alone, for up to three pairs of endings. The values are those of the pair with the highest work of separation less the cost of its two cuts, which is the potential's less what the bare slabs gain in DFT. Band edges are those of the unstrained bulk crystals in HSE06, plus any spin–orbit shift from r²SCAN in VASP, lined up by the atoms' potentials in each slab's middle, and followed to the interface along any field there.", "check_against_measurements": {"summary": "The valence offsets were compared with published measurements on 103 pairs, whatever face was measured, and the conduction offsets on 40, many of them derived from measured gaps. They were 0.91 and 0.93 eV off (root mean square). Half of the valence offsets were within 0.38 eV, but 19 missed by over 1 eV, and the worst by 3.9 eV. Sorted afterwards, those with a face that is said to be made neutral by a partly filled plane, or with a warning of a field, did no better than predicting no change, and those with a gap of over 6 eV were about 1.2 eV off. The work and the dipole are unchecked. About a fifth of the library was added after this comparison: most of its magnets, ordered alloys and semimetals, every crystal of over 24 atoms, and those with Pr, Nd or a noble gas.", "properties": {"valence offset": {"bar": "missed, with a mean error in a change of 0.92 eV, against a bar of 0.35 and 1.76 for predicting no change", "least_change_taken_as_resolved": "0.95 eV"}, "conduction offset": {"bar": "missed, with a mean error in a change of 0.70 eV, against a bar of 0.35 and 1.42 for predicting no change", "least_change_taken_as_resolved": "0.95 eV"}}}, "known_limit": "Our DFT code often warns that a k-mesh, which is shifted off Γ, lacks the crystal's symmetry. For 107 bulk crystals with that warning, the HSE06 gaps were within 0.1 eV of VASP's. Its effect on the slabs is untested.", "warnings": ["Nothing tests how far the two crystals would react in time, or whether this interface could be grown. Other faces, endings or oxygen contents can give very different values."], "caution": "Some of these results are doubtful; see the notes after them.", "substrate": {"formula": "VFeSb", "space_group": "F-43m", "lattice_lengths_A": [5.738, 5.738, 5.738], "face": "(110)", "cells_in_the_ending": 1, "outer_planes_before_relaxing": "VFeSb, VFeSb at 2.0 Å", "on_the_relaxed_bare_face": "each element's outermost atom lies at a depth of 0.0 Å for Sb, 0.4 Å for Fe and 0.5 Å for V", "hse06_gap_eV": 1.44, "r2scan_rvv10_gap_without_spin_orbit_coupling_eV": 0.6, "spin_orbit_coupling_included": true, "bare_ionisation_energy_eV": 4.92, "bare_electron_affinity_eV": 3.48}, "film": {"formula": "InN", "space_group": "P6_3mc", "lattice_lengths_A": [3.54, 3.54, 5.723], "face": "(11-20)", "cells_in_the_ending": 1, "outer_planes_before_relaxing": "In₂N₂, In₂N₂ at 1.8 Å", "on_the_relaxed_bare_face": "each element's outermost atom lies at a depth of 0.0 Å for N and 0.2 Å for In", "note": "The lattice lengths are the unstrained crystal's, and the bare levels the strained film's.", "hse06_gap_eV": 0.68, "r2scan_rvv10_gap_without_spin_orbit_coupling_eV": 0.04, "spin_orbit_coupling_included": true, "bare_ionisation_energy_eV": 5.95, "bare_electron_affinity_eV": 5.27}, "fit": "2 cells of InN(11-20) on 3 of VFeSb(110), with [0001] along [001], in 69.9 Å² and 203 atoms; the film is strained by +0.3% and −0.8% in the plane and +0.4% along its normal", "values": {"valence_offset_eV": -0.68, "conduction_offset_eV": -1.44, "work_of_separation_J_per_m2": 2.39, "shortest_distance_across_A": 1.78, "interface_dipole_eV": 0.35, "alignment": "staggered (type II), with the lower conduction edge in InN and the higher valence edge in VFeSb"}, "standard_errors": {"valence_offset_eV": 0.2, "conduction_offset_eV": 0.2, "interface_dipole_eV": 0.2}, "definitions": {"valence_offset_eV": "The film's valence edge less the substrate's.", "conduction_offset_eV": "The film's conduction edge less the substrate's.", "work_of_separation_J_per_m2": "The energy to part the interface into two relaxed slabs, with the film still strained.", "shortest_distance_across_A": "The shortest distance between an atom of the substrate and one of the film.", "interface_dipole_eV": "How far joining raises the film's levels against the substrate's, from where a common vacuum level puts them.", "standard_errors": "Rough allowances for tied endings, a field in a slab, charge in r²SCAN's bands or a semimetal's gap on the k-mesh. They aren't statistical, and leave out the method's own error."}, "search": ["the learned potential PET-MAD, with D3's dispersion, relaxed 32 placings, and has a work of separation of 2.34 J/m² for this one", "VFeSb ends, before relaxing and in one cell of its face, in VFeSb, VFeSb at 2.0 Å", "InN ends, before relaxing and in one cell of its face, in In₂N₂, In₂N₂ at 1.8 Å"], "other_endings": [], "bonding": "shortest distance across 1.78 Å (N–V, the film's atom first); contacts within 1.17 times their covalent radii and 0.7 Å of both atoms' shortest: N–V 5.7 per nm² at 1.78–2.28 Å, N–Fe 2.9 per nm² at 1.92–2.27 Å, N–Sb 2.9 per nm² at 2.10–2.22 Å, In–Fe 2.9 per nm² at 2.44–2.55 Å, In–Sb 1.4 per nm² at 2.84 Å", "structure": {"cell_A": [[0.0, 5.738, 0.0], [-12.173, 0.0, 0.0], [0.0, 0.0, 57.6]], "symbols": "V Fe Sb V Fe Sb V Fe Sb V Fe Sb V Fe Sb V Fe Sb V Fe Sb V Fe Sb V Fe Sb V Fe Sb V Fe Sb V Fe Sb V Fe Sb V Fe Sb V Fe Sb V Fe Sb V Fe Sb V Fe Sb V Fe Sb V Fe Sb V Fe Sb V Fe Sb V Fe Sb V Fe Sb V Fe Sb V Fe Sb V Fe Sb V Fe Sb V Fe Sb V Fe Sb V Fe Sb V Fe Sb V Fe Sb In In N N In In N N In In N N In In N N In In N N In In N N In In N N In In N N In In N N In In N N In In N N In In N N In In N N In In N N In In N N In In N N In In N N In In N N In In N N In In N N In In N N In In N N In In N N In In N N In In N N In In N N", "substrate_atoms": 99, "positions_from_the_learned_potential_A": [[-8.12, 5.59, 7.26], [-6.09, 4.2, 7.26], [-8.12, 2.68, 6.83], [-6.09, 2.85, 8.96], [-8.12, 1.35, 9.04], [-6.09, 5.71, 9.17], [-8.11, 5.7, 11.16], [-6.09, 4.27, 11.17], [-8.12, 2.83, 11.06], [-6.09, 2.87, 13.14], [-8.12, 1.43, 13.14], [-6.09, 0.0, 13.14], [-8.12, 0.0, 15.16], [-6.09, 4.3, 15.16], [-8.12, 2.87, 15.16], [-6.09, 2.87, 17.19], [-8.12, 1.43, 17.19], [-6.09, 0.0, 17.19], [-8.12, 0.0, 19.22], [-6.09, 4.3, 19.22], [-8.12, 2.87, 19.22], [-6.09, 2.87, 21.25], [-8.12, 1.43, 21.25], [-6.09, 0.0, 21.25], [-8.06, 0.03, 23.3], [-6.09, 4.35, 23.32], [-8.09, 2.9, 23.25], [-6.14, 2.81, 25.37], [-8.06, 1.48, 25.26], [-6.12, 5.67, 25.46], [-8.22, 5.63, 27.51], [-6.19, 4.27, 27.57], [-8.29, 2.78, 27.37], [-4.06, 5.59, 7.26], [-2.03, 4.2, 7.26], [-4.06, 2.68, 6.83], [-2.03, 2.85, 8.96], [-4.06, 1.35, 9.04], [-2.03, 5.71, 9.17], [-4.06, 5.7, 11.16], [-2.03, 4.27, 11.17], [-4.06, 2.83, 11.06], [-2.03, 2.87, 13.14], [-4.06, 1.43, 13.14], [-2.03, 0.0, 13.14], [-4.06, 0.0, 15.16], [-2.03, 4.3, 15.16], [-4.06, 2.87, 15.16], [-2.03, 2.87, 17.19], [-4.06, 1.43, 17.19], [-2.03, 0.0, 17.19], [-4.06, 0.0, 19.22], [-2.03, 4.3, 19.22], [-4.06, 2.87, 19.22], [-2.03, 2.87, 21.25], [-4.06, 1.43, 21.25], [-2.03, 0.0, 21.25], [-4.08, 5.72, 23.31], [-2.07, 4.27, 23.27], [-4.11, 2.85, 23.28], [-2.07, 2.82, 25.24], [-4.05, 1.4, 25.29], [-1.98, 5.69, 25.3], [-3.89, 0.02, 27.29], [-2.07, 4.45, 27.47], [-4.04, 2.9, 27.28], [-0.0, 5.59, 7.26], [-10.14, 4.2, 7.26], [-0.0, 2.68, 6.83], [-10.14, 2.85, 8.96], [-0.0, 1.35, 9.04], [-10.15, 5.71, 9.17], [-12.17, 5.7, 11.16], [-10.15, 4.27, 11.17], [-0.0, 2.83, 11.06], [-10.14, 2.87, 13.14], [0.0, 1.43, 13.14], [-10.14, 0.0, 13.14], [0.0, 0.0, 15.16], [-10.14, 4.3, 15.16], [0.0, 2.87, 15.16], [-10.14, 2.87, 17.19], [0.0, 1.43, 17.19], [-10.14, 0.0, 17.19], [0.0, 0.0, 19.22], [-10.14, 4.3, 19.22], [0.0, 2.87, 19.22], [-10.14, 2.87, 21.25], [0.0, 1.43, 21.25], [-10.14, 0.0, 21.25], [-12.17, 0.02, 23.25], [-10.13, 4.3, 23.26], [-0.01, 2.9, 23.23], [-10.1, 2.91, 25.2], [-0.02, 1.43, 25.18], [-10.12, 0.07, 25.24], [-12.1, 0.1, 27.42], [-10.14, 4.44, 27.23], [-12.15, 2.99, 27.06], [-5.38, 4.6, 50.51], [-7.01, 1.73, 50.51], [-5.13, 2.58, 50.77], [-7.26, 5.45, 50.77], [-8.24, 4.74, 49.0], [-4.14, 1.87, 49.0], [-8.21, 2.58, 48.96], [-4.18, 5.45, 48.96], [-5.18, 4.74, 47.16], [-7.2, 1.87, 47.16], [-5.16, 2.57, 47.2], [-7.22, 5.44, 47.2], [-8.21, 4.75, 45.42], [-4.17, 1.88, 45.42], [-8.21, 2.58, 45.42], [-4.16, 5.45, 45.42], [-5.17, 4.75, 43.64], [-7.21, 1.88, 43.64], [-5.17, 2.58, 43.64], [-7.21, 5.45, 43.64], [-8.21, 4.75, 41.86], [-4.17, 1.88, 41.86], [-8.21, 2.58, 41.86], [-4.16, 5.45, 41.86], [-5.17, 4.75, 40.09], [-7.21, 1.88, 40.09], [-5.17, 2.58, 40.09], [-7.21, 5.45, 40.09], [-8.21, 4.75, 38.31], [-4.17, 1.88, 38.31], [-8.21, 2.58, 38.31], [-4.16, 5.45, 38.31], [-5.17, 4.75, 36.53], [-7.21, 1.88, 36.53], [-5.17, 2.58, 36.53], [-7.21, 5.45, 36.53], [-8.21, 4.75, 34.76], [-4.17, 1.88, 34.76], [-8.21, 2.58, 34.76], [-4.16, 5.45, 34.76], [-5.21, 4.71, 33.07], [-7.26, 1.89, 32.99], [-5.22, 2.57, 33.03], [-7.22, 5.46, 32.92], [-8.23, 4.8, 31.14], [-4.35, 1.84, 31.21], [-8.22, 2.64, 31.18], [-4.08, 5.39, 31.35], [-5.06, 4.8, 29.65], [-6.79, 2.02, 29.66], [-3.73, 1.21, 28.61], [-7.26, 5.49, 29.12], [-11.46, 4.6, 50.51], [-0.92, 1.73, 50.51], [-11.21, 2.58, 50.77], [-1.17, 5.45, 50.77], [-2.16, 4.74, 49.0], [-10.23, 1.87, 49.0], [-2.12, 2.58, 48.96], [-10.26, 5.45, 48.96], [-11.27, 4.74, 47.16], [-1.11, 1.87, 47.16], [-11.25, 2.57, 47.2], [-1.13, 5.44, 47.2], [-2.13, 4.75, 45.42], [-10.26, 1.88, 45.42], [-2.13, 2.58, 45.42], [-10.25, 5.45, 45.42], [-11.26, 4.75, 43.64], [-1.13, 1.88, 43.64], [-11.26, 2.58, 43.64], [-1.12, 5.45, 43.64], [-2.13, 4.75, 41.86], [-10.26, 1.88, 41.86], [-2.13, 2.58, 41.86], [-10.25, 5.45, 41.86], [-11.26, 4.75, 40.09], [-1.13, 1.88, 40.09], [-11.26, 2.58, 40.09], [-1.12, 5.45, 40.09], [-2.13, 4.75, 38.31], [-10.26, 1.88, 38.31], [-2.13, 2.58, 38.31], [-10.25, 5.45, 38.31], [-11.26, 4.75, 36.53], [-1.13, 1.88, 36.53], [-11.26, 2.58, 36.53], [-1.12, 5.45, 36.53], [-2.13, 4.75, 34.76], [-10.26, 1.88, 34.76], [-2.13, 2.58, 34.76], [-10.25, 5.45, 34.76], [-11.24, 4.75, 33.0], [-1.13, 1.82, 33.0], [-11.28, 2.58, 32.97], [-1.13, 5.39, 32.91], [-2.06, 4.56, 31.16], [-10.33, 2.0, 31.07], [-2.26, 2.44, 31.23], [-10.24, 5.6, 31.26], [-11.02, 4.44, 29.62], [-1.7, 1.41, 29.48], [-11.99, 1.52, 28.55], [-1.18, 4.99, 29.09]], "relaxed_positions_A": [[-8.12, 5.59, 7.26], [-6.09, 4.2, 7.26], [-8.12, 2.68, 6.83], [-6.09, 2.85, 8.96], [-8.12, 1.35, 9.04], [-6.09, 5.71, 9.17], [-8.11, 5.7, 11.16], [-6.09, 4.27, 11.17], [-8.12, 2.83, 11.06], [-6.09, 2.87, 13.14], [-8.12, 1.43, 13.14], [-6.09, 0.0, 13.14], [-8.12, 0.0, 15.16], [-6.09, 4.3, 15.16], [-8.12, 2.87, 15.16], [-6.09, 2.87, 17.19], [-8.12, 1.43, 17.19], [-6.09, 0.0, 17.19], [-8.12, 0.0, 19.22], [-6.09, 4.3, 19.22], [-8.12, 2.87, 19.22], [-6.09, 2.87, 21.25], [-8.12, 1.43, 21.25], [-6.09, 0.0, 21.25], [-8.08, 0.03, 23.29], [-6.08, 4.34, 23.33], [-8.09, 2.9, 23.24], [-6.13, 2.83, 25.38], [-8.07, 1.5, 25.27], [-6.12, 5.7, 25.45], [-8.23, 5.66, 27.53], [-6.19, 4.31, 27.57], [-8.29, 2.78, 27.38], [-4.06, 5.59, 7.26], [-2.03, 4.2, 7.26], [-4.06, 2.68, 6.83], [-2.03, 2.85, 8.96], [-4.06, 1.35, 9.04], [-2.03, 5.71, 9.17], [-4.06, 5.7, 11.16], [-2.03, 4.27, 11.17], [-4.06, 2.83, 11.06], [-2.03, 2.87, 13.14], [-4.06, 1.43, 13.14], [-2.03, 0.0, 13.14], [-4.06, 0.0, 15.16], [-2.03, 4.3, 15.16], [-4.06, 2.87, 15.16], [-2.03, 2.87, 17.19], [-4.06, 1.43, 17.19], [-2.03, 0.0, 17.19], [-4.06, 0.0, 19.22], [-2.03, 4.3, 19.22], [-4.06, 2.87, 19.22], [-2.03, 2.87, 21.25], [-4.06, 1.43, 21.25], [-2.03, 0.0, 21.25], [-4.08, 5.72, 23.31], [-2.06, 4.28, 23.29], [-4.1, 2.86, 23.28], [-2.06, 2.82, 25.25], [-4.04, 1.42, 25.31], [-1.99, 5.68, 25.32], [-3.92, 0.04, 27.31], [-2.06, 4.45, 27.51], [-4.05, 2.93, 27.29], [-0.0, 5.59, 7.26], [-10.14, 4.2, 7.26], [-0.0, 2.68, 6.83], [-10.14, 2.85, 8.96], [-0.0, 1.35, 9.04], [-10.15, 5.71, 9.17], [-12.17, 5.7, 11.16], [-10.15, 4.27, 11.17], [-0.0, 2.83, 11.06], [-10.14, 2.87, 13.14], [0.0, 1.43, 13.14], [-10.14, 0.0, 13.14], [0.0, 0.0, 15.16], [-10.14, 4.3, 15.16], [0.0, 2.87, 15.16], [-10.14, 2.87, 17.19], [0.0, 1.43, 17.19], [-10.14, 0.0, 17.19], [0.0, 0.0, 19.22], [-10.14, 4.3, 19.22], [0.0, 2.87, 19.22], [-10.14, 2.87, 21.25], [0.0, 1.43, 21.25], [-10.14, 0.0, 21.25], [-12.17, 0.03, 23.26], [-10.12, 4.32, 23.28], [0.0, 2.91, 23.24], [-10.09, 2.94, 25.22], [-0.04, 1.44, 25.2], [-10.13, 0.09, 25.26], [-12.1, 0.13, 27.43], [-10.1, 4.49, 27.29], [-12.12, 3.03, 27.06], [-5.38, 4.61, 50.54], [-7.01, 1.73, 50.54], [-5.13, 2.58, 50.79], [-7.26, 5.45, 50.79], [-8.25, 4.74, 49.03], [-4.14, 1.87, 49.03], [-8.21, 2.58, 48.99], [-4.18, 5.45, 48.99], [-5.19, 4.74, 47.19], [-7.2, 1.87, 47.19], [-5.16, 2.57, 47.23], [-7.22, 5.44, 47.23], [-8.22, 4.75, 45.44], [-4.17, 1.88, 45.44], [-8.22, 2.58, 45.44], [-4.17, 5.45, 45.44], [-5.17, 4.75, 43.67], [-7.22, 1.88, 43.66], [-5.17, 2.58, 43.66], [-7.21, 5.45, 43.67], [-8.22, 4.75, 41.89], [-4.17, 1.88, 41.89], [-8.22, 2.58, 41.89], [-4.17, 5.45, 41.89], [-5.17, 4.75, 40.11], [-7.22, 1.88, 40.11], [-5.17, 2.58, 40.11], [-7.21, 5.45, 40.11], [-8.22, 4.75, 38.34], [-4.17, 1.88, 38.34], [-8.22, 2.58, 38.34], [-4.17, 5.45, 38.34], [-5.17, 4.75, 36.56], [-7.22, 1.88, 36.56], [-5.17, 2.58, 36.56], [-7.21, 5.45, 36.56], [-8.22, 4.75, 34.78], [-4.17, 1.88, 34.78], [-8.22, 2.58, 34.78], [-4.17, 5.45, 34.78], [-5.22, 4.72, 33.08], [-7.28, 1.89, 32.99], [-5.24, 2.57, 33.08], [-7.23, 5.46, 32.94], [-8.23, 4.83, 31.12], [-4.35, 1.84, 31.27], [-8.23, 2.66, 31.19], [-4.07, 5.39, 31.39], [-5.08, 4.84, 29.68], [-6.78, 2.03, 29.67], [-3.76, 1.2, 28.65], [-7.24, 5.55, 29.15], [-11.47, 4.61, 50.54], [-0.92, 1.73, 50.54], [-11.22, 2.58, 50.79], [-1.17, 5.45, 50.79], [-2.16, 4.74, 49.03], [-10.23, 1.87, 49.03], [-2.12, 2.58, 48.99], [-10.27, 5.45, 48.99], [-11.27, 4.74, 47.19], [-1.12, 1.87, 47.19], [-11.25, 2.57, 47.23], [-1.14, 5.44, 47.23], [-2.13, 4.75, 45.44], [-10.26, 1.88, 45.44], [-2.13, 2.58, 45.44], [-10.25, 5.45, 45.44], [-11.26, 4.75, 43.67], [-1.13, 1.88, 43.66], [-11.26, 2.58, 43.66], [-1.12, 5.45, 43.67], [-2.13, 4.75, 41.89], [-10.26, 1.88, 41.89], [-2.13, 2.58, 41.89], [-10.25, 5.45, 41.89], [-11.26, 4.75, 40.11], [-1.13, 1.88, 40.11], [-11.26, 2.58, 40.11], [-1.12, 5.45, 40.11], [-2.13, 4.75, 38.34], [-10.26, 1.88, 38.34], [-2.13, 2.58, 38.34], [-10.25, 5.45, 38.34], [-11.26, 4.75, 36.56], [-1.13, 1.88, 36.56], [-11.26, 2.58, 36.56], [-1.12, 5.45, 36.56], [-2.13, 4.75, 34.78], [-10.26, 1.88, 34.78], [-2.13, 2.58, 34.78], [-10.25, 5.45, 34.78], [-11.24, 4.77, 33.02], [-1.14, 1.85, 33.01], [-11.28, 2.6, 33.0], [-1.13, 5.41, 32.96], [-2.05, 4.59, 31.18], [-10.32, 2.02, 31.1], [-2.28, 2.46, 31.25], [-10.23, 5.62, 31.3], [-11.08, 4.54, 29.65], [-1.73, 1.47, 29.46], [-11.98, 1.56, 28.56], [-1.19, 5.02, 29.12]], "largest_force_eV_per_A": 0.065}, "notes_on_the_results": {"warnings": ["The slab of VFeSb carries a field, by which its levels are put 0.20 eV lower at the interface than in its middle. The values are less sure for that.", "Alone, the slab of VFeSb has states deep in its gap, as a face that isn't fully reconstructed does. Its bare levels, the dipole and the work may therefore be far from a real surface's, and so may the line-up where the crystals hardly bond.", "r²SCAN all but closes InN's gap, so its edges are less sure.", "In r²SCAN's narrower gaps the two crystals' bands overlap, so charge that passes between them may make the offsets too small.", "The joined cell has rearranged, moving an atom of N in InN by 2.1 Å, and another search could end elsewhere.", "The crystals have begun to react or mix, and the values include that. These atoms have lost at least half of their shortest bonds to their own crystal, and are bonded to the other: 1 N of InN (from In to V)."]}, "run_times": ["structure search with the learned potential PET-MAD and D3 (203 atoms): 581 s on 16 vCPUs (Intel Xeon).", "r²SCAN+rVV10 potentials and edges of a bulk crystal in our DFT code, 2 runs (3 to 4 atoms): 4 to 7 s each on 16 vCPUs (AMD EPYC, Intel Xeon).", "HSE06 band edges of a bulk crystal in our DFT code, 2 runs (3 to 4 atoms): 6 to 13 s each on 16 vCPUs (AMD EPYC).", "r²SCAN+rVV10 relaxation of a slab in our DFT code, 3 runs (99 to 203 atoms): 95 to 1,092 s each on 16 vCPUs (AMD EPYC).", "r²SCAN+rVV10 single point of a slab in our DFT code, 3 runs (99 to 203 atoms): 46 to 773 s each on 16 vCPUs (AMD EPYC, Intel Xeon)."]}